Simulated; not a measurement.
{"material": "P-62m TaN(11-20) on F-43m AlSb(100)", "family": "metals on semiconductors and insulators", "design": {"substrate": "AlSb", "film": "TaN", "fit": 1}, "method": "One abrupt interface between two stoichiometric slabs in vacuum, at 0 K, with the film strained to the substrate. Indices are on the axes of each space group's standard setting. Each crystal was relaxed beforehand in r²SCAN+rVV10 in VASP. The learned potential PET-MAD ranked its faces and endings, and with D3 chose the arrangement, and but for magnetic metals and some other magnets set the film's thinning and inner displacements and each slab's far face, which DFT holds as they are. r²SCAN+rVV10 in our DFT code (PAW, 480 eV, dipole correction) relaxed up to 6 Å on each side of the interface, and the same atoms of each slab alone, for up to three pairs of endings. The values are those of the pair with the highest work of separation less the cost of its two cuts, which is the potential's. That pair's bare film is then compared, by its shape, with a table, made once beforehand, of the substrates that this library's calculations relaxed for the same cut of its face. Here the most like of them lies clearly above the lowest in a cell that tiles this one, of those with no more paired anions. So the film is also started from that lowest slab, strained to fit, and relaxed and run in the same way as the search's. It ends 0.53 J/m² lower, so the work of separation, the film's bare levels and the dipole are that film's. Band edges are those of the unstrained bulk crystals in HSE06, plus any spin–orbit shift, lined up by the atoms' potentials in each slab's middle, and followed to the interface along any field there. The spin–orbit shifts of AlSb are from r²SCAN in VASP.", "check_against_measurements": {"summary": "The barriers were compared with published measurements on 249 pairs, whatever face was measured and with a pair's two barriers related by its measured gap, and were 0.45 eV off for electrons and 0.53 for holes (root mean square), with the largest misses on wide gaps. Their differences between two substrates under one metal beat predicting none, though for electrons only narrowly without the gaps of over 5 eV, but those between two metals on one substrate didn't: they were 0.44 eV off against 0.38, though 70% of those measured at 0.2 eV or more had the right sign. The works were compared with those of 62 pairs, mostly from liquid drops on ceramics or glass and then raised by 28% (the median by which the solid metals' calculated surface energies exceed their liquids' measured surface tensions), and were 0.76 J/m² too high on average, most of all on nitrides, SiC and diamond, and their differences were worse than predicting none (1.04 against 0.54 J/m²). The dipole is unchecked. Where two metals' barriers were calculated to differ by 0.65 eV or more, the measured difference was typically a third of that, so a ranking of metals is the calculation's, and may not hold in real contacts. The 25 electron barriers that were calculated at 0.6 eV or less, with 1.5 eV or more for holes, were 0.5 eV too low on average. About a fifth of the library was added after this comparison: most of its magnets, ordered alloys and semimetals, every crystal of over 24 atoms, and those with Pr, Nd or a noble gas. Eleven electron barriers with those metals, seven of them Cr's, were then 0.77 eV off, or 0.43 without Cr on BN, which was 2.2 eV too low. Three more were stopped unfinished.", "properties": {"electron barrier": {"bar": "missed, with an error in a change of substrate of 0.63 eV, against a bar of 0.40 and 1.31 for predicting no change", "least_change_taken_as_resolved": "0.65 eV"}, "hole barrier": {"bar": "missed, with an error in a change of substrate of 0.80 eV, against a bar of 0.40 and 1.71 for predicting no change", "least_change_taken_as_resolved": "0.8 eV"}}, "failed": {"a barrier's change between two metals on one substrate": "an error of 0.44 eV, against a bar of 0.40 and 0.38 for predicting no change", "work of separation": "an error in a change of 1.04 J/m², against a bar of 0.45 and 0.54 for predicting no change"}}, "known_limit": "Against measurements of liquid metals on crystals with a gap, this method's works of separation did worse than predicting no change. They are those of ideal, clean faces, and can be many times the measured ones, above all on diamond, SiC and nitrides. Our DFT code often warns that a k-mesh, which is shifted off Γ, lacks the crystal's symmetry. For 107 bulk crystals with that warning, the HSE06 gaps were within 0.1 eV of VASP's. Its effect on the slabs is untested.", "warnings": ["Nothing tests how far the two crystals would react in time, or whether this interface could be grown. Other faces, endings or oxygen contents can give very different values."], "caution": "Some of these results are doubtful; see the notes after them.", "substrate": {"formula": "AlSb", "space_group": "F-43m", "lattice_lengths_A": [6.165, 6.165, 6.165], "face": "(100)", "cells_in_the_ending": 2, "outer_planes_before_relaxing": "Sb, Al₂ at 1.5 Å", "on_the_relaxed_bare_face": "each element's outermost atom lies at a depth of 0.0 Å for Sb and 2.0 Å for Al", "hse06_gap_eV": 1.55, "r2scan_rvv10_gap_without_spin_orbit_coupling_eV": 1.45, "spin_orbit_coupling_included": true, "bare_ionisation_energy_eV": null, "bare_electron_affinity_eV": null}, "film": {"formula": "TaN", "space_group": "P-62m", "lattice_lengths_A": [5.193, 5.193, 2.905], "face": "(11-20)", "cells_in_the_ending": 1, "outer_planes_before_relaxing": "N₂, N at 0.5 Å, Ta₃ at 1.0 Å, N₂ at 2.6 Å", "on_the_relaxed_bare_face": "each element's outermost atom lies at a depth of 0.0 Å for N and 0.6 Å for Ta", "note": "The lattice lengths are the unstrained crystal's, and the bare levels the strained film's.", "bare_work_function_eV": 5.09}, "fit": "3 cells of TaN(11-20) on 4 of AlSb(100), with [1-100] along [01-1], in 76.0 Å² and 154 atoms; the film is strained by +0.1% and −3.1% in the plane and +1.4% along its normal", "values": {"electron_barrier_eV": 0.84, "hole_barrier_eV": 0.71, "work_of_separation_J_per_m2": null, "shortest_distance_across_A": 1.89, "interface_dipole_eV": null}, "standard_errors": {}, "definitions": {"electron_barrier_eV": "The substrate's conduction edge less the Fermi level.", "hole_barrier_eV": "The Fermi level less the substrate's valence edge.", "work_of_separation_J_per_m2": "The energy to part the interface into two relaxed slabs, with the film still strained.", "shortest_distance_across_A": "The shortest distance between an atom of the substrate and one of the film.", "interface_dipole_eV": "How far joining raises the film's levels against the substrate's, from where a common vacuum level puts them."}, "search": ["AlSb(100) is made neutral by a partly filled outer plane, and ends, before relaxing and in 2 cells of its face, in Sb, Al₂ at 1.5 Å", "TaN ends, before relaxing and in one cell of its face, in N₂, N at 0.5 Å, Ta₃ at 1.0 Å, N₂ at 2.6 Å"], "other_endings": null, "bonding": "shortest distance across 1.89 Å (N–Al, the film's atom first); contacts within 1.17 times their covalent radii and 0.7 Å of both atoms' shortest: N–Al 7.9 per nm² at 1.89–2.18 Å, N–Sb 1.3 per nm² at 2.08 Å", "structure": {"cell_A": [[0.0, 8.719, 0.0], [-8.719, 0.0, 0.0], [0.0, 0.0, 50.4]], "symbols": "Sb Al Al Sb Sb Al Al Sb Sb Al Al Sb Sb Al Al Sb Sb Al Al Sb Sb Al Al Sb Sb Al Al Sb Sb Al Al Sb Sb Al Al Sb Sb Al Al Sb Sb Al Al Sb Sb Al Al Sb Sb Al Al Sb Sb Al Al Sb Sb Al Al Sb Sb Al Al Sb Ta Ta Ta N N N Ta Ta Ta N N N Ta Ta Ta N N N Ta Ta Ta N N N Ta Ta Ta N N N Ta Ta Ta N N N Ta Ta Ta N N N Ta Ta Ta N N N Ta Ta Ta N N N Ta Ta Ta N N N Ta Ta Ta N N N Ta Ta Ta N N N Ta Ta Ta N N N Ta Ta Ta N N N Ta Ta Ta N N N", "substrate_atoms": 64, "positions_from_the_learned_potential_A": [[-6.63, 4.36, 6.64], [-6.53, 2.81, 8.66], [-2.16, 1.56, 8.65], [-8.71, 2.18, 10.05], [-8.7, 6.56, 10.05], [-8.7, 0.01, 11.61], [-0.02, 4.37, 11.6], [-6.54, 4.36, 13.14], [-2.18, 4.36, 13.14], [-6.54, 2.18, 14.68], [-2.18, 2.18, 14.68], [-8.72, 2.18, 16.22], [-8.72, 6.54, 16.22], [-8.72, 0.0, 17.76], [-8.72, 4.36, 17.76], [-6.54, 4.36, 19.3], [-2.18, 4.36, 19.3], [-6.54, 2.18, 20.84], [-2.18, 2.18, 20.84], [-8.72, 2.18, 22.38], [-8.72, 6.54, 22.38], [-8.72, 0.0, 23.93], [-0.0, 4.36, 23.93], [-6.54, 4.36, 25.47], [-2.18, 4.36, 25.47], [-6.55, 2.17, 26.93], [-2.04, 2.17, 27.06], [-8.54, 2.01, 28.64], [-8.59, 6.63, 28.69], [-8.51, 0.02, 30.58], [-8.5, 4.23, 30.05], [-2.29, 4.85, 30.28], [-2.28, 0.0, 6.64], [-2.17, 7.17, 8.66], [-6.52, 5.92, 8.65], [-4.35, 6.54, 10.05], [-4.34, 2.2, 10.05], [-4.34, 4.37, 11.61], [-4.38, 0.01, 11.6], [-2.18, 0.0, 13.14], [-6.54, 0.0, 13.14], [-2.18, 6.54, 14.68], [-6.54, 6.54, 14.68], [-4.36, 6.54, 16.22], [-4.36, 2.18, 16.22], [-4.36, 4.36, 17.76], [-4.36, 0.0, 17.76], [-2.18, 0.0, 19.3], [-6.54, 0.0, 19.3], [-2.18, 6.54, 20.84], [-6.54, 6.54, 20.84], [-4.36, 6.54, 22.38], [-4.36, 2.18, 22.38], [-4.36, 4.36, 23.93], [-4.36, 0.0, 23.93], [-2.18, 0.0, 25.47], [-6.54, 0.0, 25.47], [-2.12, 6.55, 27.08], [-6.67, 6.55, 26.9], [-4.55, 6.46, 28.42], [-4.38, 2.19, 28.4], [-4.8, 4.23, 30.06], [-2.42, 0.18, 30.8], [-5.11, 8.7, 30.11], [-2.46, 5.71, 43.76], [-1.01, 2.86, 43.44], [-1.01, 8.57, 43.44], [-2.46, 1.36, 43.44], [-2.46, 4.16, 42.5], [-2.46, 7.27, 42.5], [-2.46, 1.35, 41.11], [-1.01, 7.17, 40.9], [-1.01, 4.25, 40.9], [-2.46, 5.71, 40.34], [-2.46, 8.43, 39.94], [-2.46, 2.99, 39.94], [-2.46, 5.71, 38.34], [-1.01, 2.81, 38.31], [-1.01, 8.61, 38.31], [-2.46, 1.35, 37.75], [-2.46, 4.0, 37.26], [-2.46, 7.42, 37.26], [-2.46, 1.38, 35.72], [-1.01, 7.17, 35.68], [-1.01, 4.24, 35.65], [-2.46, 5.72, 35.09], [-2.47, 8.39, 34.7], [-2.46, 3.05, 34.61], [-2.45, 5.75, 33.03], [-0.99, 2.8, 33.01], [-1.0, 8.59, 33.12], [-2.49, 1.32, 32.39], [-2.45, 3.94, 32.14], [-2.51, 7.5, 32.12], [-8.27, 5.71, 43.76], [-6.82, 2.86, 43.44], [-6.82, 8.57, 43.44], [-8.27, 1.36, 43.44], [-8.28, 4.16, 42.5], [-8.27, 7.27, 42.5], [-8.28, 1.35, 41.11], [-6.82, 7.17, 40.9], [-6.82, 4.25, 40.9], [-8.28, 5.71, 40.34], [-8.28, 8.43, 39.94], [-8.28, 2.99, 39.94], [-8.28, 5.71, 38.34], [-6.82, 2.81, 38.31], [-6.82, 8.61, 38.31], [-8.28, 1.35, 37.75], [-8.28, 4.0, 37.26], [-8.28, 7.42, 37.26], [-8.27, 1.39, 35.71], [-6.83, 7.18, 35.69], [-6.83, 4.25, 35.65], [-8.28, 5.72, 35.06], [-8.26, 8.39, 34.68], [-8.25, 3.06, 34.56], [-8.28, 5.72, 33.0], [-6.81, 2.82, 32.92], [-6.82, 8.59, 33.09], [-8.26, 1.29, 32.32], [-8.26, 4.03, 31.91], [-8.24, 7.45, 32.04], [-5.37, 5.71, 43.76], [-3.92, 2.86, 43.44], [-3.91, 8.57, 43.44], [-5.37, 1.36, 43.44], [-5.37, 4.16, 42.5], [-5.37, 7.27, 42.5], [-5.37, 1.35, 41.11], [-3.92, 7.17, 40.9], [-3.92, 4.25, 40.9], [-5.37, 5.71, 40.34], [-5.37, 8.43, 39.94], [-5.37, 2.99, 39.94], [-5.37, 5.71, 38.34], [-3.92, 2.81, 38.31], [-3.92, 8.61, 38.31], [-5.37, 1.35, 37.75], [-5.37, 4.0, 37.26], [-5.37, 7.42, 37.26], [-5.37, 1.4, 35.71], [-3.92, 7.17, 35.7], [-3.91, 4.25, 35.66], [-5.37, 5.72, 35.09], [-5.39, 8.4, 34.71], [-5.39, 3.09, 34.57], [-5.36, 5.65, 33.04], [-3.93, 2.8, 33.02], [-3.96, 8.59, 33.12], [-5.38, 1.34, 32.45], [-5.33, 4.01, 31.85], [-5.4, 7.36, 32.17]], "relaxed_positions_A": [[-6.63, 4.36, 6.64], [-6.53, 2.81, 8.66], [-2.16, 1.56, 8.65], [-8.71, 2.18, 10.05], [-8.7, 6.56, 10.05], [-8.7, 0.01, 11.61], [-0.02, 4.37, 11.6], [-6.54, 4.36, 13.14], [-2.18, 4.36, 13.14], [-6.54, 2.18, 14.68], [-2.18, 2.18, 14.68], [-8.72, 2.18, 16.22], [-8.72, 6.54, 16.22], [-8.72, 0.0, 17.76], [-8.72, 4.36, 17.76], [-6.54, 4.36, 19.3], [-2.18, 4.36, 19.3], [-6.54, 2.18, 20.84], [-2.18, 2.18, 20.84], [-8.72, 2.18, 22.38], [-8.72, 6.54, 22.38], [-8.72, 0.0, 23.93], [0.0, 4.36, 23.93], [-6.54, 4.36, 25.47], [-2.18, 4.36, 25.47], [-6.57, 2.18, 26.94], [-2.04, 2.19, 27.08], [-8.54, 2.03, 28.7], [-8.56, 6.63, 28.72], [-8.5, 0.01, 30.63], [-8.46, 4.27, 30.14], [-2.29, 4.79, 30.38], [-2.28, 0.0, 6.64], [-2.17, 7.17, 8.66], [-6.52, 5.92, 8.65], [-4.35, 6.54, 10.05], [-4.34, 2.2, 10.05], [-4.34, 4.37, 11.61], [-4.38, 0.01, 11.6], [-2.18, 0.0, 13.14], [-6.54, 0.0, 13.14], [-2.18, 6.54, 14.68], [-6.54, 6.54, 14.68], [-4.36, 6.54, 16.22], [-4.36, 2.18, 16.22], [-4.36, 4.36, 17.76], [-4.36, 0.0, 17.76], [-2.18, 0.0, 19.3], [-6.54, 0.0, 19.3], [-2.18, 6.54, 20.84], [-6.54, 6.54, 20.84], [-4.36, 6.54, 22.38], [-4.36, 2.18, 22.38], [-4.36, 4.36, 23.93], [-4.36, 0.0, 23.93], [-2.18, 0.0, 25.47], [-6.54, 0.0, 25.47], [-2.09, 6.52, 27.1], [-6.66, 6.55, 26.9], [-4.54, 6.44, 28.41], [-4.4, 2.3, 28.39], [-4.84, 4.29, 30.16], [-2.44, 0.1, 30.84], [-5.02, 8.74, 30.02], [-2.46, 5.7, 43.82], [-1.01, 2.85, 43.51], [-1.01, 8.56, 43.5], [-2.46, 1.34, 43.5], [-2.46, 4.15, 42.56], [-2.46, 7.25, 42.57], [-2.46, 1.34, 41.17], [-1.01, 7.16, 40.96], [-1.01, 4.24, 40.96], [-2.46, 5.7, 40.4], [-2.46, 8.42, 40.0], [-2.46, 2.98, 40.01], [-2.46, 5.69, 38.4], [-1.01, 2.8, 38.38], [-1.01, 8.59, 38.38], [-2.46, 1.34, 37.81], [-2.46, 3.99, 37.32], [-2.46, 7.41, 37.32], [-2.46, 1.34, 35.78], [-1.01, 7.15, 35.76], [-1.01, 4.22, 35.73], [-2.46, 5.69, 35.19], [-2.47, 8.34, 34.76], [-2.46, 3.03, 34.7], [-2.46, 5.73, 33.16], [-0.98, 2.78, 33.09], [-1.0, 8.57, 33.18], [-2.49, 1.29, 32.48], [-2.45, 3.91, 32.26], [-2.51, 7.47, 32.22], [-8.27, 5.7, 43.82], [-6.82, 2.85, 43.51], [-6.82, 8.56, 43.5], [-8.27, 1.34, 43.5], [-8.28, 4.15, 42.56], [-8.27, 7.25, 42.57], [-8.27, 1.34, 41.17], [-6.82, 7.16, 40.96], [-6.82, 4.24, 40.96], [-8.28, 5.7, 40.4], [-8.28, 8.42, 40.0], [-8.27, 2.98, 40.01], [-8.28, 5.69, 38.4], [-6.82, 2.8, 38.38], [-6.82, 8.59, 38.38], [-8.28, 1.34, 37.81], [-8.28, 3.99, 37.32], [-8.28, 7.41, 37.32], [-8.27, 1.35, 35.76], [-6.83, 7.15, 35.76], [-6.83, 4.23, 35.72], [-8.28, 5.69, 35.14], [-8.27, 8.34, 34.73], [-8.26, 3.05, 34.65], [-8.26, 5.72, 33.09], [-6.8, 2.82, 33.03], [-6.81, 8.57, 33.15], [-8.27, 1.28, 32.38], [-8.26, 3.99, 32.0], [-8.25, 7.44, 32.1], [-5.37, 5.7, 43.82], [-3.92, 2.85, 43.51], [-3.91, 8.56, 43.5], [-5.37, 1.34, 43.5], [-5.37, 4.15, 42.56], [-5.37, 7.25, 42.57], [-5.37, 1.34, 41.17], [-3.91, 7.16, 40.96], [-3.92, 4.24, 40.96], [-5.37, 5.7, 40.4], [-5.37, 8.42, 40.0], [-5.37, 2.98, 40.01], [-5.37, 5.69, 38.4], [-3.92, 2.8, 38.38], [-3.92, 8.59, 38.38], [-5.37, 1.34, 37.81], [-5.37, 3.99, 37.32], [-5.37, 7.41, 37.32], [-5.38, 1.36, 35.77], [-3.92, 7.15, 35.77], [-3.92, 4.23, 35.74], [-5.37, 5.69, 35.17], [-5.39, 8.34, 34.77], [-5.38, 3.07, 34.67], [-5.38, 5.68, 33.13], [-3.93, 2.78, 33.11], [-3.96, 8.57, 33.2], [-5.38, 1.33, 32.56], [-5.33, 3.99, 31.96], [-5.39, 7.38, 32.22]], "largest_force_eV_per_A": 0.067}, "notes_on_the_results": {"warnings": ["Alone, the slab of AlSb has states deep in its gap, as a face that isn't fully reconstructed does. Its bare levels, the dipole and the work may therefore be far from a real surface's, and so may the line-up where the crystals hardly bond.", "The joined cell has rearranged, moving an atom of Sb in AlSb by 2.2 Å, and another search could end elsewhere.", "The crystals have begun to react or mix, and the values include that. These atoms have lost at least half of their shortest bonds to their own crystal, and are bonded to the other: 1 Al of AlSb (from Sb to N) and 1 Sb of AlSb (from Al to Ta).", "Alone, the slab of TaN has rearranged, moving an atom of Ta by 1.5 Å. Its bare levels are that slab's, and the work is measured against it.", "The joined cell is the search's own, and wasn't started again from the lower bare film, so it may not be the lowest. A lower one would have a higher work, and could have another line-up and dipole.", "The comparison with measurements had each search's own bare slabs and joined cell, so it doesn't test a work that is found this way."], "why_null": "Values of bare_ionisation_energy_eV, bare_electron_affinity_eV, work_of_separation_J_per_m2, interface_dipole_eV and other_endings that aren't known to be sound are left out."}, "run_times": ["structure search with the learned potential PET-MAD and D3 (154 atoms): 331 s on 16 vCPUs (AMD EPYC).", "r²SCAN+rVV10 potentials and edges of a bulk crystal in our DFT code (2 atoms): 8 s on 16 vCPUs (AMD EPYC).", "HSE06 band edges of a bulk crystal in our DFT code (2 atoms): 15 s on 16 vCPUs (AMD EPYC).", "r²SCAN+rVV10 relaxation of a slab in our DFT code, 5 runs (64 to 154 atoms): 58 to 326 s each on 16 vCPUs (AMD EPYC, Intel Xeon).", "r²SCAN+rVV10 single point of a slab in our DFT code, 5 runs (64 to 154 atoms): 37 to 325 s each on 16 vCPUs (AMD EPYC, Intel Xeon).", "r²SCAN+rVV10 relaxation of the film that starts from the table's slab in our DFT code (90 atoms): 99 s on 16 vCPUs (Intel Xeon).", "r²SCAN+rVV10 single point of the film that starts from the table's slab in our DFT code (90 atoms): 68 s on 16 vCPUs (Intel Xeon).", "HSE06 band edges of AlSb, at listed points and over the zone, in our DFT code (2 atoms): 10 s on 16 vCPUs (AMD EPYC)."]}